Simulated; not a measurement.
{"material": "amorphous Ge₃₄Si₁₀Se₃₉.₂Te₁₆.₈", "family": "chalcogenide glasses", "design": {"Ge": 34, "As": 0, "Sb": 0, "Si": 10, "Ga": 0, "chalcogens": {"Se": 70, "Te": 30}}, "nominal_atomic_percent": {"Ge": 34, "Si": 10, "Se": 39.2, "Te": 16.8}, "method": "One small cell of this glass, which a learned potential quenched from the melt. r²SCAN-D3 in the DFT code relaxed the atoms without spin, in a cell whose volume the potential had set, and HSE06 was run on the result. A gap lies between a cell's highest filled and lowest empty levels at Γ. The gap without tail states leaves about four orbitals per hundred atoms out of each band. The formation energy is from the elements' crystals, with no correction. The quench is many orders of magnitude faster than any real melt's, and the glass has no hydrogen or pores, so a deposited film may be denser or lighter. This composition may crystallise or unmix when it is really melted. In tests r²SCAN-D3 lowered the potential's resting cells by 20 to 75 meV/atom, so the potential's structures are approximate.", "check_against_measurements": "None of these values has been checked against measurements.", "atoms_in_the_cell": {"Ge": 27, "Se": 31, "Si": 8, "Te": 13}, "shows_crystalline_order": false, "formation_energy_ev_per_atom": -0.138, "r2scan_gap_ev": 0.826, "r2scan_gap_without_tail_states_ev": 1.408, "hse06_gap_ev": 1.153, "hse06_gap_without_tail_states_ev": 1.805, "relaxation": {"converged": true, "steps": 11, "energy_change_ev": -2.31, "largest_force_left_ev_per_angstrom": 0.032}, "structure_from_the_learned_potential": {"cubic_cell_side_angstrom": 13.287, "positions_angstrom": {"Ge": [[2.35, 9.537, 11.213], [12.867, 9.936, 4.165], [1.052, 11.792, 0.037], [1.018, 13.097, 9.757], [0.562, 5.303, 11.222], [3.078, 8.523, 5.034], [10.926, 10.669, 9.567], [10.922, 10.982, 1.456], [0.119, 11.28, 6.264], [2.645, 12.633, 3.383], [9.348, 12.958, 1.639], [9.769, 7.147, 8.144], [3.126, 9.815, 1.694], [3.816, 8.449, 7.979], [13.217, 11.052, 8.697], [8.934, 3.1, 3.288], [3.139, 3.381, 0.22], [11.452, 10.167, 12.307], [0.922, 1.829, 11.358], [7.505, 0.797, 7.719], [12.456, 3.41, 0.674], [9.587, 5.703, 11.037], [7.047, 10.025, 7.781], [6.471, 4.314, 1.433], [4.713, 8.729, 11.817], [11.462, 5.837, 4.046], [2.194, 3.719, 3.297]], "Se": [[4.933, 10.242, 9.206], [10.241, 1.11, 3.348], [7.912, 7.609, 10.025], [5.948, 5.906, 3.309], [12.979, 3.631, 3.986], [7.324, 11.907, 2.406], [3.764, 7.485, 0.699], [9.247, 4.044, 9.094], [9.965, 12.954, 9.454], [12.717, 0.313, 6.117], [2.734, 0.545, 8.176], [2.549, 3.583, 10.962], [4.981, 9.487, 3.465], [12.267, 12.495, 12.17], [6.681, 2.493, 3.127], [8.459, 10.764, 12.053], [11.353, 7.104, 10.021], [4.288, 6.531, 9.504], [0.621, 9.296, 12.934], [2.653, 11.992, 11.165], [1.211, 1.686, 0.519], [2.742, 1.599, 4.752], [12.639, 6.558, 6.15], [1.257, 8.404, 3.283], [7.487, 8.294, 0.958], [0.547, 5.423, 0.408], [2.762, 5.207, 5.211], [5.001, 10.932, 13.125], [4.715, 1.402, 0.061], [6.141, 4.13, 11.163], [0.62, 3.402, 7.613]], "Si": [[7.081, 10.522, 0.624], [0.629, 4.744, 5.773], [1.347, 1.444, 6.62], [7.01, 4.268, 8.999], [6.336, 1.981, 11.905], [6.424, 6.502, 8.702], [8.412, 12.869, 11.119], [5.579, 7.736, 2.08]], "Te": [[10.09, 9.727, 7.206], [6.488, 12.116, 6.207], [9.25, 4.714, 1.279], [10.519, 9.185, 3.339], [5.876, 2.938, 7.227], [1.106, 8.711, 9.027], [9.483, 4.522, 5.363], [11.989, 3.225, 11.197], [13.105, 12.15, 2.67], [6.122, 0.13, 10.112], [6.407, 7.667, 6.445], [8.743, 1.468, 12.808], [2.72, 11.228, 5.75]]}}, "structure_relaxed_by_dft": {"cubic_cell_side_angstrom": 13.287, "positions_angstrom": {"Ge": [[2.59, 9.607, 11.237], [12.749, 10.34, 4.204], [1.289, 12.231, 0.146], [1.278, 12.968, 9.675], [0.188, 5.363, 10.713], [2.693, 8.565, 5.144], [11.034, 10.436, 9.87], [10.985, 11.127, 1.56], [0.149, 11.397, 6.363], [2.665, 12.881, 3.436], [9.29, 13.075, 1.737], [9.959, 6.701, 8.406], [2.589, 9.684, 1.778], [4.308, 8.757, 7.836], [13.235, 10.999, 8.797], [8.648, 3.116, 3.404], [3.347, 3.4, 12.97], [11.803, 10.212, 12.504], [1.065, 1.799, 11.038], [7.867, 0.754, 7.729], [12.351, 3.389, 0.263], [9.245, 5.262, 11.211], [7.398, 9.987, 7.539], [6.202, 4.251, 1.498], [4.831, 8.583, 12.072], [11.051, 5.939, 3.983], [2.122, 4.011, 3.149]], "Se": [[5.912, 10.088, 9.39], [10.047, 1.166, 3.486], [8.009, 7.283, 10.12], [5.741, 5.797, 3.447], [12.884, 3.902, 3.69], [7.163, 12.142, 2.304], [3.588, 7.466, 0.908], [9.229, 3.845, 9.048], [10.115, 12.714, 9.639], [12.547, 0.339, 6.29], [2.692, 0.708, 7.982], [2.838, 3.207, 10.506], [4.691, 9.411, 3.752], [12.423, 12.598, 12.296], [6.424, 2.427, 3.186], [8.554, 10.562, 12.271], [11.258, 6.783, 10.584], [4.262, 6.633, 9.14], [0.869, 9.271, 12.933], [3.022, 11.978, 10.952], [1.345, 1.757, 0.186], [2.551, 1.808, 4.713], [12.389, 6.724, 6.087], [0.842, 8.519, 3.351], [7.367, 8.349, 1.398], [0.297, 5.43, 13.211], [2.569, 5.433, 5.131], [4.927, 10.847, 13.213], [4.866, 1.357, 0.0], [6.197, 4.069, 11.112], [0.214, 3.511, 7.372]], "Si": [[6.98, 10.524, 0.728], [0.389, 4.948, 5.596], [1.158, 1.581, 6.567], [6.976, 4.085, 8.832], [6.464, 1.932, 11.858], [6.464, 6.391, 8.643], [8.546, 12.648, 11.271], [5.362, 7.71, 2.378]], "Te": [[10.048, 9.55, 7.579], [6.828, 12.061, 6.123], [9.024, 4.505, 1.25], [10.246, 9.91, 3.826], [5.963, 2.639, 7.117], [1.406, 8.823, 9.042], [9.478, 4.37, 5.489], [12.059, 2.943, 10.745], [13.211, 12.504, 2.728], [6.384, 0.065, 10.088], [6.812, 7.628, 6.412], [8.918, 1.421, 12.786], [2.678, 11.371, 5.696]]}}, "run_times": ["a learned potential's quench at 0.5 K/ps in LAMMPS, 4 melts to a run, 4 runs (399 to 400 atoms): 4,878 to 6,644 s each on 4 vCPUs (AMD EPYC, Intel Xeon).", "a learned potential's quench of 6 small cells in LAMMPS (79 atoms): 199 s on 4 vCPUs (AMD EPYC).", "r²SCAN-D3 relaxation, 6 runs (79 to 82 atoms): 80 to 179 s each on 16 vCPUs (AMD EPYC, Intel Xeon).", "r²SCAN-D3 single point, 6 runs (79 to 82 atoms): 8 to 17 s each on 16 vCPUs (AMD EPYC, Intel Xeon).", "HSE06 single point, 6 runs (79 to 82 atoms): 24 to 44 s each on 16 vCPUs (AMD EPYC)."]}